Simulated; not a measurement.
{"series": "Ordered monolayers: R = undec-10-enyl; R–COOH → RCOO* + H*", "what_changes": "the face", "about": "These values are gathered from the members' own records, and the series may have further members that aren't given here. A pair of members is compared in the methods that have both. The methods disagree on it if two put it in opposite orders, each by more than any stated margin, and it's otherwise too close to tell if one is within that margin. Signs are counted likewise. A percentage is null where the mean size is within the margin. Agreement between methods doesn't show that they're right.", "quantities": [{"quantity": "the energy of the equation, per molecule, in eV", "methods_and_checks": ["Plane-wave PAW DFT in VASP 6.6.1, at 0 K with no vibrations. rev-vdW-DF2 relaxed the structures, and r²SCAN+rVV10, optB88-vdW and BEEF-vdW are single points on those. Each member's value is that of its density nearest to close packing, of up to three, leaving out any so crowded that a sparser layer is over 0.1 eV lower per molecule and lower even per area, and if possible any with an unbound molecule. Its note gives that density, which also moves its values. These calculations missed our marks against measured monolayers, as their changes of work function are off by 69 to 87%, mostly too negative, and their energies are unchecked. A second, harder search of 55 random layers found a packing over 0.1 eV lower for 3 of them, by up to 0.3 eV (16%). It moved their changes of work function, which depend strongly on the packing, by about 0.14 eV (12%) on average, and by up to 1.6 eV."], "members": [{"member": "bare AlN(10-10)", "note": "At 4.32 molecules per nm².", "rev-vdW-DF2": -4.73, "r²SCAN+rVV10": -4.97, "optB88-vdW": -5.21, "BEEF-vdW": -4.56}, {"member": "bare Cu₂O(111)", "note": "At 3.23 molecules per nm². Protons moved as it relaxed. In each cell the molecules have given none to the face, where by the equation they give 1. The values are of the relaxed structure. One of the face's Cu has moved by 1.7 Å under the layer, and the values include that change of the face.", "rev-vdW-DF2": -2.25, "r²SCAN+rVV10": -2.36, "optB88-vdW": -2.65, "BEEF-vdW": -1.93}, {"member": "bare GaN(10-10)", "note": "At 4.06 molecules per nm².", "rev-vdW-DF2": -3.84, "r²SCAN+rVV10": -4.11, "optB88-vdW": -4.33, "BEEF-vdW": -3.55}, {"member": "bare anatase TiO₂(101)", "note": "At 5.17 molecules per nm².", "rev-vdW-DF2": -1.95, "r²SCAN+rVV10": -2.13, "optB88-vdW": -2.44, "BEEF-vdW": -1.32}, {"member": "bare monoclinic HfO₂(-111)", "note": "At 4.58 molecules per nm².", "rev-vdW-DF2": -2.8, "r²SCAN+rVV10": -3.07, "optB88-vdW": -3.29, "BEEF-vdW": -2.09}, {"member": "bare monoclinic HfO₂(001)", "note": "At 3.79 molecules per nm². One of the face's O has moved by 0.8 Å under the layer, and the values include that change of the face.", "rev-vdW-DF2": -3.11, "r²SCAN+rVV10": -3.4, "optB88-vdW": -3.6, "BEEF-vdW": -2.37}, {"member": "bare monoclinic WO₃(001)", "note": "At 3.69 molecules per nm². Protons moved as it relaxed. In each cell the molecules have given none to the face, where by the equation they give 2. The values are of the relaxed structure.", "rev-vdW-DF2": -2.05, "r²SCAN+rVV10": -2.16, "optB88-vdW": -2.54, "BEEF-vdW": -1.53}, {"member": "bare monoclinic ZrO₂(-111)", "note": "At 4.51 molecules per nm².", "rev-vdW-DF2": -2.67, "r²SCAN+rVV10": -2.91, "optB88-vdW": -3.16, "BEEF-vdW": -2.01}, {"member": "bare rutile SnO₂(110)", "note": "At 3.11 molecules per nm².", "rev-vdW-DF2": -3.07, "r²SCAN+rVV10": -3.39, "optB88-vdW": -3.52, "BEEF-vdW": -2.74}, {"member": "bare rutile TiO₂(110)", "note": "At 3.49 molecules per nm². Protons moved as it relaxed. In each cell the molecules have given 1 to the face, where by the equation they give 2. The values are of the relaxed structure.", "rev-vdW-DF2": -2.38, "r²SCAN+rVV10": -2.59, "optB88-vdW": -2.86, "BEEF-vdW": -1.84}, {"member": "bare wurtzite ZnO(10-10)", "note": "At 4.47 molecules per nm².", "rev-vdW-DF2": -2.76, "r²SCAN+rVV10": -2.94, "optB88-vdW": -3.24, "BEEF-vdW": -2.55}, {"member": "bare α-Al₂O₃(0001)", "note": "At 5.11 molecules per nm².", "rev-vdW-DF2": -2.95, "r²SCAN+rVV10": -3.09, "optB88-vdW": -3.46, "BEEF-vdW": -2.51}], "agreement": {"margin": 0.1, "all methods": {"on_each_member's_sign": {"agree": 12, "disagree": 0}, "on_each_pair's_order": {"agree": 54, "disagree": 3, "too_close_to_tell": 9}}, "r²SCAN+rVV10 against rev-vdW-DF2": {"on_each_member's_sign": {"agree": 12, "disagree": 0}, "on_each_pair's_order": {"agree": 61, "disagree": 0, "too_close_to_tell": 5}, "mean_difference": -0.213, "mean_absolute_difference_as_percent_of_the_mean_size": 7.4, "mean_absolute_difference_in_changes_between_members_as_percent_of_their_mean_size": 9.6}, "optB88-vdW against rev-vdW-DF2": {"on_each_member's_sign": {"agree": 12, "disagree": 0}, "on_each_pair's_order": {"agree": 61, "disagree": 0, "too_close_to_tell": 5}, "mean_difference": -0.478, "mean_absolute_difference_as_percent_of_the_mean_size": 16.6, "mean_absolute_difference_in_changes_between_members_as_percent_of_their_mean_size": 3.0}, "BEEF-vdW against rev-vdW-DF2": {"on_each_member's_sign": {"agree": 12, "disagree": 0}, "on_each_pair's_order": {"agree": 56, "disagree": 2, "too_close_to_tell": 8}, "mean_difference": 0.463, "mean_absolute_difference_as_percent_of_the_mean_size": 16.1, "mean_absolute_difference_in_changes_between_members_as_percent_of_their_mean_size": 27.4}}}, {"quantity": "the change of work function, in eV", "methods_and_checks": ["Plane-wave PAW DFT in VASP 6.6.1, at 0 K with no vibrations. rev-vdW-DF2 relaxed the structures, and r²SCAN+rVV10, optB88-vdW and BEEF-vdW are single points on those. Each member's value is that of its density nearest to close packing, of up to three, leaving out any so crowded that a sparser layer is over 0.1 eV lower per molecule and lower even per area, and if possible any with an unbound molecule. Its note gives that density, which also moves its values. These calculations missed our marks against measured monolayers, as their changes of work function are off by 69 to 87%, mostly too negative, and their energies are unchecked. A second, harder search of 55 random layers found a packing over 0.1 eV lower for 3 of them, by up to 0.3 eV (16%). It moved their changes of work function, which depend strongly on the packing, by about 0.14 eV (12%) on average, and by up to 1.6 eV."], "members": [{"member": "bare AlN(10-10)", "note": "At 4.32 molecules per nm².", "rev-vdW-DF2": -0.72, "r²SCAN+rVV10": -0.69, "optB88-vdW": -0.72, "BEEF-vdW": -0.59}, {"member": "bare Cu₂O(111)", "note": "At 3.23 molecules per nm². Protons moved as it relaxed. In each cell the molecules have given none to the face, where by the equation they give 1. The values are of the relaxed structure. One of the face's Cu has moved by 1.7 Å under the layer, and the values include that change of the face.", "rev-vdW-DF2": -0.99, "r²SCAN+rVV10": -1.02, "optB88-vdW": -0.99, "BEEF-vdW": -0.9}, {"member": "bare GaN(10-10)", "note": "At 4.06 molecules per nm².", "rev-vdW-DF2": -0.72, "r²SCAN+rVV10": -0.66, "optB88-vdW": -0.7, "BEEF-vdW": -0.59}, {"member": "bare anatase TiO₂(101)", "note": "At 5.17 molecules per nm².", "rev-vdW-DF2": -0.41, "r²SCAN+rVV10": -0.33, "optB88-vdW": -0.4, "BEEF-vdW": -0.31}, {"member": "bare monoclinic HfO₂(-111)", "note": "At 4.58 molecules per nm².", "rev-vdW-DF2": -1.23, "r²SCAN+rVV10": -1.21, "optB88-vdW": -1.23, "BEEF-vdW": -1.12}, {"member": "bare monoclinic HfO₂(001)", "note": "At 3.79 molecules per nm². One of the face's O has moved by 0.8 Å under the layer, and the values include that change of the face.", "rev-vdW-DF2": -1.92, "r²SCAN+rVV10": -1.96, "optB88-vdW": -1.93, "BEEF-vdW": -1.88}, {"member": "bare monoclinic WO₃(001)", "note": "At 3.69 molecules per nm². Protons moved as it relaxed. In each cell the molecules have given none to the face, where by the equation they give 2. The values are of the relaxed structure.", "rev-vdW-DF2": -1.53, "r²SCAN+rVV10": -1.55, "optB88-vdW": -1.54, "BEEF-vdW": -1.52}, {"member": "bare monoclinic ZrO₂(-111)", "note": "At 4.51 molecules per nm².", "rev-vdW-DF2": -1.02, "r²SCAN+rVV10": -0.99, "optB88-vdW": -1.01, "BEEF-vdW": -0.91}, {"member": "bare rutile SnO₂(110)", "note": "At 3.11 molecules per nm².", "rev-vdW-DF2": -1.67, "r²SCAN+rVV10": -1.71, "optB88-vdW": -1.67, "BEEF-vdW": -1.59}, {"member": "bare rutile TiO₂(110)", "note": "At 3.49 molecules per nm². Protons moved as it relaxed. In each cell the molecules have given 1 to the face, where by the equation they give 2. The values are of the relaxed structure.", "rev-vdW-DF2": -1.42, "r²SCAN+rVV10": -1.46, "optB88-vdW": -1.42, "BEEF-vdW": -1.35}, {"member": "bare wurtzite ZnO(10-10)", "note": "At 4.47 molecules per nm².", "rev-vdW-DF2": -0.34, "r²SCAN+rVV10": -0.25, "optB88-vdW": -0.33, "BEEF-vdW": -0.18}, {"member": "bare α-Al₂O₃(0001)", "note": "At 5.11 molecules per nm².", "rev-vdW-DF2": -0.04, "r²SCAN+rVV10": 0.05, "optB88-vdW": -0.03, "BEEF-vdW": 0.09}], "agreement": {"margin": 0.3, "all methods": {"on_each_member's_sign": {"agree": 10, "disagree": 0, "too_close_to_tell": 2}, "on_each_pair's_order": {"agree": 48, "disagree": 0, "too_close_to_tell": 18}}, "r²SCAN+rVV10 against rev-vdW-DF2": {"on_each_member's_sign": {"agree": 10, "disagree": 0, "too_close_to_tell": 2}, "on_each_pair's_order": {"agree": 50, "disagree": 0, "too_close_to_tell": 16}, "mean_difference": 0.0192, "mean_absolute_difference_as_percent_of_the_mean_size": 4.7, "mean_absolute_difference_in_changes_between_members_as_percent_of_their_mean_size": 8.9}, "optB88-vdW against rev-vdW-DF2": {"on_each_member's_sign": {"agree": 11, "disagree": 0, "too_close_to_tell": 1}, "on_each_pair's_order": {"agree": 49, "disagree": 0, "too_close_to_tell": 17}, "mean_difference": 0.00333, "mean_absolute_difference_as_percent_of_the_mean_size": 0.7, "mean_absolute_difference_in_changes_between_members_as_percent_of_their_mean_size": 1.4}, "BEEF-vdW against rev-vdW-DF2": {"on_each_member's_sign": {"agree": 10, "disagree": 0, "too_close_to_tell": 2}, "on_each_pair's_order": {"agree": 48, "disagree": 0, "too_close_to_tell": 18}, "mean_difference": 0.0967, "mean_absolute_difference_as_percent_of_the_mean_size": 9.7, "mean_absolute_difference_in_changes_between_members_as_percent_of_their_mean_size": 7.0}}}]}